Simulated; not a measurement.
{"material": "Fm-3m Pt(100) on P4₃2₁2 ZnP₂(001)", "family": "metals on semiconductors and insulators", "design": {"substrate": "ZnP2", "film": "Pt", "fit": 1}, "method": "One abrupt interface between two stoichiometric slabs in vacuum, at 0 K, with the film strained to the substrate. Indices are on the axes of each space group's standard setting. Each crystal was relaxed beforehand in r²SCAN+rVV10 in VASP. The learned potential PET-MAD ranked its faces and endings, and with D3 chose the arrangement, and but for magnetic metals and some other magnets set the film's thinning and inner displacements and each slab's far face, which DFT holds as they are. r²SCAN+rVV10 in our DFT code (PAW, 480 eV, dipole correction) relaxed up to 6 Å on each side of the interface, and the same atoms of each slab alone, for up to three pairs of endings. The values are those of the pair with the highest work of separation less the cost of its two cuts, which is the potential's less what the bare slabs gain in DFT. Band edges are those of the unstrained bulk crystals in HSE06, plus any spin–orbit shift from r²SCAN in VASP, lined up by the atoms' potentials in each slab's middle, and followed to the interface along any field there.", "check_against_measurements": {"summary": "The barriers were compared with published measurements on 249 pairs, whatever face was measured and with a pair's two barriers related by its measured gap, and were 0.45 eV off for electrons and 0.53 for holes (root mean square), with the largest misses on wide gaps. Their differences between two substrates under one metal beat predicting none, though for electrons only narrowly without the gaps of over 5 eV, but those between two metals on one substrate didn't: they were 0.44 eV off against 0.38, though 70% of those measured at 0.2 eV or more had the right sign. The works were compared with those of 62 pairs, mostly from liquid drops on ceramics or glass and then raised by 28% (the median by which the solid metals' calculated surface energies exceed their liquids' measured surface tensions), and were 0.76 J/m² too high on average, most of all on nitrides, SiC and diamond, and their differences were worse than predicting none (1.04 against 0.54 J/m²). The dipole is unchecked. Where two metals' barriers were calculated to differ by 0.65 eV or more, the measured difference was typically a third of that, so a ranking of metals is the calculation's, and may not hold in real contacts. The 25 electron barriers that were calculated at 0.6 eV or less, with 1.5 eV or more for holes, were 0.5 eV too low on average. About a fifth of the library was added after this comparison: most of its magnets, ordered alloys and semimetals, every crystal of over 24 atoms, and those with Pr, Nd or a noble gas. Eleven electron barriers with those metals, seven of them Cr's, were then 0.77 eV off, or 0.43 without Cr on BN, which was 2.2 eV too low. Three more were stopped unfinished.", "properties": {"electron barrier": {"bar": "missed, with an error in a change of substrate of 0.63 eV, against a bar of 0.40 and 1.31 for predicting no change", "least_change_taken_as_resolved": "0.65 eV"}, "hole barrier": {"bar": "missed, with an error in a change of substrate of 0.80 eV, against a bar of 0.40 and 1.71 for predicting no change", "least_change_taken_as_resolved": "0.8 eV"}}, "failed": {"a barrier's change between two metals on one substrate": "an error of 0.44 eV, against a bar of 0.40 and 0.38 for predicting no change", "work of separation": "an error in a change of 1.04 J/m², against a bar of 0.45 and 0.54 for predicting no change"}}, "known_limit": "Against measurements of liquid metals on crystals with a gap, this method's works of separation did worse than predicting no change. They are those of ideal, clean faces, and can be many times the measured ones, above all on diamond, SiC and nitrides.", "warnings": ["Nothing tests how far the two crystals would react in time, or whether this interface could be grown. Other faces, endings or oxygen contents can give very different values."], "substrate": {"formula": "ZnP2", "space_group": "P4_32_12", "lattice_lengths_A": [5.037, 5.037, 18.366], "face": "(001)", "cells_in_the_ending": 1, "outer_planes_before_relaxing": "ZnP, P₂ at 1.4 Å, ZnP at 2.7 Å", "on_the_relaxed_bare_face": "each element's outermost atom lies at a depth of 0.0 Å for P and 0.4 Å for Zn", "hse06_gap_eV": 2.12, "r2scan_rvv10_gap_without_spin_orbit_coupling_eV": 1.59, "spin_orbit_coupling_included": true, "bare_ionisation_energy_eV": 5.39, "bare_electron_affinity_eV": 3.26}, "film": {"formula": "Pt", "space_group": "Fm-3m", "lattice_lengths_A": [3.935, 3.935, 3.935], "face": "(100)", "cells_in_the_ending": 1, "outer_planes_before_relaxing": "Pt, Pt at 2.0 Å", "note": "The lattice lengths are the unstrained crystal's, and the bare levels the strained film's.", "bare_work_function_eV": 5.81}, "fit": "13 cells of Pt(100) on 4 of ZnP₂(001), with [05-1] along [100], in 101.5 Å² and 174 atoms; the film is strained by +0.4% and +0.4% in the plane and −0.6% along its normal", "values": {"electron_barrier_eV": 0.96, "hole_barrier_eV": 1.17, "work_of_separation_J_per_m2": 2.75, "shortest_distance_across_A": 2.2, "interface_dipole_eV": 1.59}, "standard_errors": {}, "definitions": {"electron_barrier_eV": "The substrate's conduction edge less the Fermi level.", "hole_barrier_eV": "The Fermi level less the substrate's valence edge.", "work_of_separation_J_per_m2": "The energy to part the interface into two relaxed slabs, with the film still strained.", "shortest_distance_across_A": "The shortest distance between an atom of the substrate and one of the film.", "interface_dipole_eV": "How far joining raises the film's levels against the substrate's, from where a common vacuum level puts them."}, "search": ["the learned potential PET-MAD, with D3's dispersion, relaxed 32 placings, and has a work of separation of 2.74 J/m² for this one", "ZnP₂ ends, before relaxing and in one cell of its face, in ZnP, P₂ at 1.4 Å, ZnP at 2.7 Å"], "other_endings": [], "bonding": "shortest distance across 2.20 Å (Pt–P, the film's atom first); contacts within 1.17 times their covalent radii and 0.7 Å of both atoms' shortest: Pt–P 8.9 per nm² at 2.20–2.35 Å, Pt–Zn 11.8 per nm² at 2.42–2.68 Å", "structure": {"cell_A": [[10.073, 0.0, 0.0], [0.0, 10.073, 0.0], [0.0, 0.0, 43.2]], "symbols": "Zn P P P P Zn Zn P P P P Zn Zn P P P P Zn Zn P P P P Zn Zn P P P P Zn Zn P P P P Zn Zn P P P P Zn Zn P P P P Zn Zn P P P P Zn Zn P P P P Zn Zn P P P P Zn Zn P P P P Zn Zn P P P P Zn Zn P P P P Zn Zn P P P P Zn Zn P P P P Zn Pt Pt Pt Pt Pt Pt Pt Pt Pt Pt Pt Pt Pt Pt Pt Pt Pt Pt Pt Pt Pt Pt Pt Pt Pt Pt Pt Pt Pt Pt Pt Pt Pt Pt Pt Pt Pt Pt Pt Pt Pt Pt Pt Pt Pt Pt Pt Pt Pt Pt Pt Pt Pt Pt Pt Pt Pt Pt Pt Pt Pt Pt Pt Pt Pt Pt Pt Pt Pt Pt Pt Pt Pt Pt Pt Pt Pt Pt", "substrate_atoms": 96, "positions_from_the_learned_potential_A": [[2.03, 4.4, 8.02], [3.63, 1.01, 7.62], [2.63, 2.39, 8.97], [0.03, 0.04, 9.01], [0.97, 1.59, 10.21], [4.34, 3.27, 10.36], [1.74, 0.68, 12.21], [3.43, 4.04, 12.36], [5.0, 4.94, 13.56], [2.56, 2.42, 13.59], [4.12, 1.52, 14.78], [0.77, 3.2, 14.94], [3.2, 0.77, 16.8], [1.52, 4.12, 16.95], [2.42, 2.56, 18.15], [4.94, 5.0, 18.18], [4.0, 3.47, 19.41], [0.71, 1.72, 19.52], [3.29, 4.37, 21.53], [1.7, 0.85, 21.44], [0.01, 10.03, 22.43], [2.39, 2.53, 22.69], [0.87, 3.24, 24.09], [4.2, 1.88, 23.93], [2.03, 9.44, 8.02], [3.63, 6.05, 7.62], [2.63, 7.43, 8.97], [0.03, 5.07, 9.01], [0.97, 6.63, 10.21], [4.34, 8.3, 10.36], [1.74, 5.72, 12.21], [3.43, 9.07, 12.36], [5.0, 9.98, 13.56], [2.56, 7.46, 13.59], [4.12, 6.56, 14.78], [0.77, 8.24, 14.94], [3.2, 5.81, 16.8], [1.52, 9.16, 16.95], [2.42, 7.6, 18.15], [4.94, 10.03, 18.18], [4.03, 8.45, 19.41], [0.75, 6.73, 19.64], [3.33, 9.16, 21.61], [1.59, 6.05, 21.85], [0.03, 4.98, 22.94], [2.35, 7.62, 23.28], [0.62, 8.74, 24.07], [4.74, 6.78, 24.28], [7.07, 4.4, 8.02], [8.67, 1.01, 7.62], [7.67, 2.39, 8.97], [5.07, 0.04, 9.01], [6.01, 1.59, 10.21], [9.38, 3.27, 10.36], [6.78, 0.68, 12.21], [8.47, 4.04, 12.36], [10.03, 4.94, 13.56], [7.6, 2.42, 13.59], [9.16, 1.52, 14.78], [5.81, 3.2, 14.94], [8.24, 0.77, 16.8], [6.56, 4.12, 16.95], [7.46, 2.56, 18.15], [9.98, 5.0, 18.18], [9.12, 3.43, 19.37], [5.65, 1.8, 19.42], [8.39, 4.5, 21.3], [6.59, 1.01, 21.31], [5.12, 0.19, 22.65], [7.55, 2.64, 22.41], [6.52, 3.7, 24.0], [8.87, 1.38, 23.73], [7.07, 9.44, 8.02], [8.67, 6.05, 7.62], [7.67, 7.43, 8.97], [5.07, 5.07, 9.01], [6.01, 6.63, 10.21], [9.38, 8.3, 10.36], [6.78, 5.72, 12.21], [8.47, 9.07, 12.36], [10.03, 9.98, 13.56], [7.6, 7.46, 13.59], [9.16, 6.56, 14.78], [5.81, 8.24, 14.94], [8.24, 5.81, 16.8], [6.56, 9.16, 16.95], [7.46, 7.6, 18.15], [9.98, 10.03, 18.18], [9.11, 8.42, 19.34], [5.7, 6.79, 19.49], [8.23, 9.37, 21.21], [6.63, 6.13, 21.5], [5.21, 5.11, 22.8], [7.51, 7.75, 22.74], [6.36, 9.19, 24.08], [8.64, 6.32, 24.18], [7.89, 2.3, 35.58], [8.28, 4.24, 33.68], [7.89, 2.3, 31.74], [8.25, 4.23, 29.78], [7.86, 2.29, 27.68], [8.1, 4.27, 25.61], [1.69, 1.53, 35.58], [2.08, 3.46, 33.68], [1.69, 1.53, 31.74], [2.04, 3.47, 29.82], [1.62, 1.54, 27.89], [2.17, 3.55, 25.89], [9.44, 10.05, 35.58], [9.82, 1.91, 33.68], [9.44, 10.05, 31.74], [9.79, 1.93, 29.77], [9.42, 0.04, 27.75], [9.88, 2.05, 25.8], [5.56, 0.75, 35.58], [5.95, 2.69, 33.68], [5.56, 0.75, 31.74], [5.97, 2.66, 29.78], [5.62, 0.71, 27.8], [5.78, 2.59, 25.77], [3.24, 9.27, 35.58], [3.63, 1.14, 33.68], [3.24, 9.28, 31.74], [3.63, 1.12, 29.8], [3.24, 9.17, 27.84], [3.58, 1.09, 26.12], [0.91, 7.72, 35.58], [1.3, 9.66, 33.68], [0.91, 7.73, 31.74], [1.29, 9.66, 29.79], [0.9, 7.73, 27.81], [1.38, 9.79, 25.87], [8.66, 6.17, 35.58], [9.05, 8.11, 33.68], [8.66, 6.18, 31.74], [9.06, 8.14, 29.78], [8.67, 6.2, 27.8], [9.16, 8.19, 25.73], [7.11, 8.5, 35.58], [7.5, 0.36, 33.68], [7.11, 8.5, 31.74], [7.51, 0.36, 29.74], [7.19, 8.52, 27.78], [7.54, 0.34, 25.59], [4.79, 6.95, 35.58], [5.18, 8.89, 33.68], [4.79, 6.95, 31.74], [5.2, 8.88, 29.78], [4.78, 6.93, 27.89], [5.03, 8.78, 25.82], [2.46, 5.4, 35.58], [2.85, 7.34, 33.68], [2.46, 5.4, 31.74], [2.84, 7.34, 29.8], [2.41, 5.46, 27.84], [2.7, 7.27, 25.58], [0.14, 3.85, 35.58], [0.53, 5.79, 33.68], [0.14, 3.85, 31.74], [0.5, 5.8, 29.78], [0.04, 3.9, 27.82], [0.48, 5.74, 25.83], [6.34, 4.62, 35.58], [6.73, 6.56, 33.68], [6.34, 4.63, 31.74], [6.76, 6.57, 29.8], [6.35, 4.59, 27.87], [6.71, 6.58, 25.95], [4.01, 3.07, 35.58], [4.4, 5.01, 33.68], [4.01, 3.08, 31.74], [4.39, 4.99, 29.81], [3.97, 3.07, 27.91], [4.38, 4.99, 26.02]], "relaxed_positions_A": [[2.03, 4.4, 8.02], [3.63, 1.01, 7.62], [2.63, 2.39, 8.97], [0.03, 0.04, 9.01], [0.97, 1.59, 10.21], [4.34, 3.27, 10.36], [1.74, 0.68, 12.21], [3.43, 4.04, 12.36], [5.0, 4.94, 13.56], [2.56, 2.42, 13.59], [4.12, 1.52, 14.78], [0.77, 3.2, 14.94], [3.2, 0.77, 16.8], [1.52, 4.12, 16.95], [2.42, 2.56, 18.15], [4.94, 5.0, 18.18], [4.0, 3.48, 19.42], [0.71, 1.71, 19.52], [3.3, 4.37, 21.52], [1.68, 0.87, 21.48], [0.0, 10.05, 22.47], [2.41, 2.54, 22.71], [0.91, 3.3, 24.14], [4.2, 1.84, 23.94], [2.03, 9.44, 8.02], [3.63, 6.05, 7.62], [2.63, 7.43, 8.97], [0.03, 5.07, 9.01], [0.97, 6.63, 10.21], [4.34, 8.3, 10.36], [1.74, 5.72, 12.21], [3.43, 9.07, 12.36], [5.0, 9.98, 13.56], [2.56, 7.46, 13.59], [4.12, 6.56, 14.78], [0.77, 8.24, 14.94], [3.2, 5.81, 16.8], [1.52, 9.16, 16.95], [2.42, 7.6, 18.15], [4.94, 10.03, 18.18], [4.01, 8.47, 19.42], [0.75, 6.74, 19.64], [3.31, 9.15, 21.64], [1.6, 6.06, 21.85], [0.03, 4.97, 22.88], [2.33, 7.61, 23.33], [0.62, 8.76, 24.12], [4.78, 6.78, 24.34], [7.07, 4.4, 8.02], [8.67, 1.01, 7.62], [7.67, 2.39, 8.97], [5.07, 0.04, 9.01], [6.01, 1.59, 10.21], [9.38, 3.27, 10.36], [6.78, 0.68, 12.21], [8.47, 4.04, 12.36], [10.03, 4.94, 13.56], [7.6, 2.42, 13.59], [9.16, 1.52, 14.78], [5.81, 3.2, 14.94], [8.24, 0.77, 16.8], [6.56, 4.12, 16.95], [7.46, 2.56, 18.15], [9.98, 5.0, 18.18], [9.1, 3.42, 19.36], [5.64, 1.8, 19.42], [8.38, 4.5, 21.28], [6.59, 1.02, 21.34], [5.15, 0.15, 22.67], [7.54, 2.67, 22.43], [6.55, 3.75, 24.05], [8.81, 1.37, 23.76], [7.07, 9.44, 8.02], [8.67, 6.05, 7.62], [7.67, 7.43, 8.97], [5.07, 5.07, 9.01], [6.01, 6.63, 10.21], [9.38, 8.3, 10.36], [6.78, 5.72, 12.21], [8.47, 9.07, 12.36], [10.03, 9.98, 13.56], [7.6, 7.46, 13.59], [9.16, 6.56, 14.78], [5.81, 8.24, 14.94], [8.24, 5.81, 16.8], [6.56, 9.16, 16.95], [7.46, 7.6, 18.15], [9.98, 10.03, 18.18], [9.1, 8.42, 19.35], [5.69, 6.8, 19.49], [8.23, 9.36, 21.24], [6.63, 6.16, 21.51], [5.22, 5.12, 22.82], [7.55, 7.73, 22.79], [6.39, 9.2, 24.13], [8.7, 6.29, 24.23], [7.89, 2.31, 35.61], [8.28, 4.25, 33.71], [7.89, 2.31, 31.76], [8.26, 4.23, 29.82], [7.88, 2.3, 27.74], [8.15, 4.26, 25.66], [1.69, 1.53, 35.61], [2.08, 3.47, 33.71], [1.69, 1.54, 31.76], [2.04, 3.49, 29.85], [1.63, 1.55, 27.93], [2.22, 3.57, 25.92], [9.44, 10.06, 35.61], [9.83, 1.92, 33.71], [9.44, 10.06, 31.76], [9.8, 1.93, 29.82], [9.44, 0.04, 27.8], [9.93, 2.07, 25.79], [5.57, 0.76, 35.61], [5.95, 2.7, 33.71], [5.57, 0.76, 31.76], [5.97, 2.67, 29.83], [5.64, 0.74, 27.85], [5.82, 2.58, 25.79], [3.24, 9.28, 35.61], [3.63, 1.15, 33.71], [3.24, 9.28, 31.76], [3.63, 1.12, 29.83], [3.26, 9.2, 27.89], [3.6, 1.11, 26.17], [0.92, 7.73, 35.61], [1.3, 9.67, 33.71], [0.92, 7.74, 31.76], [1.29, 9.68, 29.83], [0.94, 7.76, 27.86], [1.4, 9.82, 25.89], [8.67, 6.18, 35.61], [9.05, 8.12, 33.71], [8.66, 6.19, 31.76], [9.07, 8.15, 29.81], [8.68, 6.2, 27.86], [9.16, 8.2, 25.75], [7.12, 8.51, 35.61], [7.5, 0.37, 33.71], [7.12, 8.51, 31.76], [7.52, 0.38, 29.79], [7.21, 8.55, 27.81], [7.54, 0.37, 25.65], [4.79, 6.96, 35.61], [5.18, 8.9, 33.71], [4.79, 6.96, 31.76], [5.22, 8.9, 29.82], [4.79, 6.96, 27.94], [5.03, 8.81, 25.86], [2.47, 5.41, 35.61], [2.85, 7.35, 33.71], [2.47, 5.41, 31.76], [2.86, 7.36, 29.86], [2.43, 5.47, 27.92], [2.72, 7.29, 25.62], [0.14, 3.86, 35.61], [0.53, 5.8, 33.71], [0.14, 3.86, 31.76], [0.5, 5.81, 29.83], [0.06, 3.87, 27.87], [0.51, 5.75, 25.96], [6.34, 4.63, 35.61], [6.73, 6.57, 33.71], [6.34, 4.64, 31.76], [6.76, 6.58, 29.82], [6.36, 4.59, 27.92], [6.73, 6.57, 26.03], [4.02, 3.08, 35.61], [4.4, 5.02, 33.71], [4.02, 3.09, 31.76], [4.4, 5.01, 29.85], [3.98, 3.08, 27.96], [4.41, 5.01, 26.09]], "largest_force_eV_per_A": 0.022}, "run_times": ["structure search with the learned potential PET-MAD and D3 (174 atoms): 297 s on 16 vCPUs (Intel Xeon).", "r²SCAN+rVV10 potentials and edges of a bulk crystal in our DFT code (24 atoms): 7 s on 16 vCPUs (AMD EPYC).", "HSE06 band edges of a bulk crystal in our DFT code (24 atoms): 18 s on 60 vCPUs (AMD EPYC).", "r²SCAN+rVV10 relaxation of a slab in our DFT code, 3 runs (78 to 174 atoms): 69 to 921 s each on 16 vCPUs (AMD EPYC, Intel Xeon).", "r²SCAN+rVV10 single point of a slab in our DFT code (174 atoms): 478 s on 60 vCPUs (AMD EPYC).", "r²SCAN+rVV10 single point of a slab in our DFT code, 2 runs (78 to 96 atoms): 76 to 119 s each on 16 vCPUs (AMD EPYC)."]}